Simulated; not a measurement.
{"formula": "Y5PtGa2", "space_group": "Pbam", "property": "plasma frequency and Fermi velocity", "method": {"name": "r²SCAN", "program": "The DFT code and BoltzTraP2 26.3.1", "known_error": "In our tests on 28 metals, its plasma frequencies missed the measured ones by 13% in the median and were mostly too high, most of all in the magnets Fe and FeSn, at 1.7 and 2.6 times the measured."}, "notes": ["BoltzTraP2 interpolated the bands from 1575 irreducible k-points. The sums over the Fermi surface are at 300 K, without spin–orbit coupling. The plasma frequency is Drude's, unscreened. All electrons are taken to have one mean free path λ, which isn't calculated. Correlations that make electrons heavier are left out."], "structure": {"cell": {"a": 7.336, "b": 12.278, "c": 4.557}, "sites": [["Y", "2a", 0, 0, 0], ["Y", "4g", 0.1572, 0.2873, 0], ["Y", "4h", 0.183, 0.5814, 0.5], ["Pt", "2c", 0, 0.5, 0], ["Ga", "4h", 0.067, 0.8326, 0.5]], "relaxed_in": "r²SCAN", "starting_structure": "a guess, made by putting other elements into a known structure and scaling its cell"}, "values": {"plasma_frequency_eV": 1.9, "rms_fermi_velocity_1e5_m_per_s": 2.41, "resistivity_times_mean_free_path_1e-16_ohm_m2": 34.8, "lowest_plasma_frequency_eV": 1.25, "highest_plasma_frequency_eV": 2.35, "resistivity_times_mean_free_path_along_best_axis_1e-16_ohm_m2": 24.9, "resistivity_times_mean_free_path_along_worst_axis_1e-16_ohm_m2": 74.7}, "ground_state": {"method": "r²SCAN", "program": "dft", "energy_above_hull_meV_per_atom": 50, "magnetic_order": "none"}, "notes_on_the_results": {"notes": ["The plasma frequency is 2.35 eV along a, 1.92 along c and 1.25 along b, with a root mean square of 1.90. On their own k-mesh, these sums have 0.61 states per eV and atom at the Fermi level.", "The resistivity times λ is 24.9 × 10⁻¹⁶ Ω m² along a, 30.5 along c and 74.7 along b, with a harmonic mean of 34.8."]}, "run_times": {"this_property": ["r²SCAN single point with band energies, 10 runs (16 atoms, 112 k-points): from 12 s (bands at 108 k-points) to 95 s (bands at 788 k-points) on 16 vCPUs, summing to 6.8 min.", "BoltzTraP2, band interpolation and Boltzmann transport, 5 runs (16 atoms, 11 bands): from 3 s (42 irreducible k-points) to 16 s (1,575 irreducible k-points) on 4 vCPUs (AMD EPYC), summing to 30 s.", "Together these used 1.8 vCPU-hours."]}}